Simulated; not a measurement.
{"subject": "Diffusion of the Si interstitial along the coincidence interface of tetragonal WSi2(110) with Ta-terminated WC-type TaN(0001)", "series": ["Interstitials diffusing along the coincidence interface of tetragonal WSi2(110) with Ta-terminated WC-type TaN(0001), in which the moving element changes", "Diffusion of the Si interstitial along interfaces of WSi2 (C11b), in which the liner or cap changes"], "method": "Plane-wave PAW r²SCAN, at a cutoff of 510 eV, with no spin–orbit coupling, zero-point energy, tunnelling or entropy. The periodic cell has 135 sites and one defect, 9.0 Å from its images. Its size is fixed, as are the atoms at its second interface, 13.7 Å away through the WSi2 and 11.0 Å on the other side. The perfect crystal's cell has 81 sites, and meshes that are about as dense. The perfect crystal's lowest form was also relaxed in r²SCAN in a cell of 432 sites. That changes its lowest energy by -0.65 eV in r²SCAN, -0.46 eV in PBEsol and -0.41 eV in RPBE, and the segregation energies count from there. The perfect crystal's barriers are still the smaller cell's. A learned potential proposed the defect's forms and the hops between them, some of several atoms at once, from 4.5 Å into the WSi2, where heights are negative, to 1.0 Å beyond the interface. An optimiser of ours then relaxed on r²SCAN's forces the forms that might be lowest, and the forms and saddles of the lowest routes, aiming at 0.03 eV/Å, on 6 k-points and with a Gaussian smearing of 0.25 eV. Those runs had no spin. Hops in which atoms pass from site to site in a ring round the cell, or that take an antisite about half its width from the rest of the defect, were left out. Each relaxed hop was traced from end to end, in steps that move no atom by more than about 1 Å, so a short one may have no points but its ends and its top. No frequencies were calculated. Each energy is a single point on 34 k-points, with a search for lower electronic states, extrapolated from a smearing of 0.15 eV. There the program solves a few k-points and interpolates to the rest, and the search's trials take a coarser mesh. The other methods are such single points on r²SCAN's deciding structures, on 34 k-points, scaled to their own volume of WSi2: PBEsol (480 eV, lengths × 0.9988) and RPBE (480 eV, lengths × 1.011). Lengths, charges and moments are r²SCAN's. A route is a chain of hops that carries the defect on without end, at least partly along the named direction, and its migration barrier is its highest point over that defect's lowest form. Forms with Si on the other element's site, beside an extra atom of that, were sought too, and a barrier counts from one if it's lowest. Hops to them weren't sought systematically, though any that turned up count, and that atom wasn't followed away. The clean interface has the crystal's composition, and a strongly bound defect may mean that a real one doesn't. Each migration barrier counts from the lowest state in its own cell, so where the interface binds the mover it can have a higher one than the crystal and still carry more.", "known_errors": "In random cases without a gap, a second search, twice as hard and on another potential, changed the easiest direction's value by 0.03 eV on average (2% of the mean value), and by over 0.1 eV in 4 of 32, and the other direction's by 0.02 eV on average (1% of the mean value), and by over 0.1 eV in 3 of 32. In tests, mostly of metals' grain boundaries, a new search in a cell of about twice the area changed the easiest direction's value by 0.15 eV on average (8% of the mean value), and by over 0.1 eV in 7 of 12, and the other direction's by 0.13 eV on average (6% of the mean value), and by over 0.1 eV in 3 of 11. One ordered boundary or interface at 0 K isn't a real one, which is more disordered and has many routes. In MoSi2 and WSi2 a defect's energy can converge slowly with the cell's size. So a weak binding's sign may differ at a lower coverage. ", "lab_check": "This sort missed its lab check, of activation energies along wires' interfaces. Differences between liners or caps were off by 0.39 eV, or 128% of their measured size. Real liners and caps are often amorphous, and ours are crystals.", "clean_interface": {"method": "r²SCAN", "surface_cells_of_wire_and_partner": [4, 9], "angle_between_their_shortest_lattice_vectors_deg": 0.2, "wire_strain_percent": 0, "partner_principal_strains_percent": [3.1, 2.3], "wire_thickness_A": 13.7, "partner_thickness_A": 11.0, "wire_atoms_in_a_full_layer": 12, "wire_atoms_added_at_the_interface": 0, "wires_outer_layers": [{"atoms": 12, "spacing_from_the_partners_first_layer_A": 2.37}], "pairs_across_the_interface": {"Si-N": {"shortest_A": 3.71}, "Si-Ta": {"shortest_A": 2.53, "within_3.37_A": {"pairs_per_nm2": 26.8, "mean_A": 2.85}}, "W-N": {"shortest_A": 3.86}, "W-Ta": {"shortest_A": 2.58, "within_3.98_A": {"pairs_per_nm2": 24.0, "mean_A": 3.27}}}, "work_of_separation_J_m2": 4.76, "work_of_parting_one_layer_within_the_wire_J_m2": 4.04, "found_by": "learned potentials' searches over translations and the number of the wire's formula units, with the lowest forms relaxed in r²SCAN. The orientation and termination were chosen, and the interface was kept sharp."}, "in_the_perfect_crystal": [{"defect": "the Si interstitial", "searched": {"PET-MAD": {"starts": 91, "forms": 2, "paths": 101}, "r²SCAN": {"forms": 1, "paths": 1, "further_tops_looked_at": 4}}, "forms": [{"form": "A", "atoms_between_sites": ["Si"], "Si_atom_farthest_off_a_site": {"neighbours_A": {"Si": [2.17, 2.17, 2.17, 2.17], "W": [2.53, 2.53, 2.53, 2.53]}, "next_atom_beyond_those_A": 3.62, "Voronoi_volume_A3": 10.6, "from_the_nearest_Si_site_A": 1.74}, "host_atoms_well_off_their_sites": 1, "over_the_lowest_form_eV": {"r²SCAN": 0.0}}], "main_hops": [{"hop": 1, "between_forms": ["A", "A"], "atoms_that_move_A": [["Si", 1.36], ["Si", 1.36]], "Si_at_the_top": {"neighbours_A": {"Si": [2.22, 2.23, 2.23, 2.34], "W": [2.41, 2.41, 2.52]}, "next_atom_beyond_those_A": 3.05, "Voronoi_volume_A3": 11.6}, "top_over_its_two_ends_eV": {"r²SCAN": [0.44, 0.44]}, "top_over_the_lowest_form_eV": {"r²SCAN": 0.44}}], "lowest_route_in_any_direction": {"hops_in_a_repeat": 1, "repeat_A": 3.21, "highest_hop": 1, "migration_barrier_eV": {"r²SCAN": 0.44, "PBEsol": 0.43, "RPBE": 0.4}}}], "at_the_interface": [{"defect": "the Si interstitial", "searched": {"PET-MAD": {"starts": 371, "forms": 51, "paths": 913}, "r²SCAN": {"forms": 14, "paths": 12, "further_tops_looked_at": 28}}, "forms": [{"form": "A", "atoms_between_sites": ["Si"], "Si_atom_farthest_off_a_site": {"height_A": -0.11, "neighbours_A": {"Si": [2.19, 2.19], "Ta": [2.31, 2.35, 2.6], "W": [2.55, 2.58]}, "next_atom_beyond_those_A": 3.1, "Voronoi_volume_A3": 12.2, "from_the_nearest_Si_site_A": 1.51}, "host_atoms_well_off_their_sites": 1, "over_the_lowest_form_eV": {"r²SCAN": 0.0}}, {"form": "B", "atoms_between_sites": ["Si"], "Si_atom_farthest_off_a_site": {"height_A": -0.14, "neighbours_A": {"Si": [2.17, 2.19], "Ta": [2.34, 2.37, 2.55], "W": [2.53, 2.56]}, "next_atom_beyond_those_A": 3.19, "Voronoi_volume_A3": 12.3, "from_the_nearest_Si_site_A": 1.68}, "host_atoms_well_off_their_sites": 1, "over_the_lowest_form_eV": {"r²SCAN": 0.13}}, {"form": "C", "atoms_between_sites": ["Si"], "Si_atom_farthest_off_a_site": {"height_A": -0.14, "neighbours_A": {"Si": [2.17, 2.19], "Ta": [2.34, 2.37, 2.55], "W": [2.53, 2.56]}, "next_atom_beyond_those_A": 3.19, "Voronoi_volume_A3": 12.3, "from_the_nearest_Si_site_A": 1.68}, "host_atoms_well_off_their_sites": 1, "over_the_lowest_form_eV": {"r²SCAN": 0.13}}, {"form": "D", "atoms_between_sites": ["Si", "Si"], "Si_atom_farthest_off_a_site": {"height_A": -0.31, "neighbours_A": {"Si": [2.17, 2.2], "Ta": [2.38, 2.43, 2.47], "W": [2.44, 2.6]}, "next_atom_beyond_those_A": 3.05, "Voronoi_volume_A3": 12.3, "from_the_nearest_Si_site_A": 1.28}, "host_atoms_well_off_their_sites": 2, "over_the_lowest_form_eV": {"r²SCAN": 0.37}}, {"form": "E", "atoms_between_sites": ["Si", "Si", "Si", "Si", "Si", "W"], "Si_atom_farthest_off_a_site": {"height_A": -0.75, "neighbours_A": {"Si": [2.3, 2.49, 2.51, 2.56, 2.71], "W": [2.46], "Ta": [2.48, 2.73, 2.73]}, "next_atom_beyond_those_A": 3.45, "Voronoi_volume_A3": 13.1, "from_the_nearest_Si_site_A": 1.59, "Bader_charge_e": -0.78}, "host_atoms_well_off_their_sites": 5, "over_the_lowest_form_eV": {"r²SCAN": 0.41}}, {"form": "F", "atoms_between_sites": ["Si", "Si", "Si", "Si", "Si", "W"], "Si_atom_farthest_off_a_site": {"height_A": -0.75, "neighbours_A": {"Si": [2.3, 2.46, 2.5, 2.55, 2.74], "W": [2.46], "Ta": [2.49, 2.68, 2.77]}, "next_atom_beyond_those_A": 3.45, "Voronoi_volume_A3": 13.1, "from_the_nearest_Si_site_A": 1.59, "Bader_charge_e": -0.79}, "host_atoms_well_off_their_sites": 5, "over_the_lowest_form_eV": {"r²SCAN": 0.48}}, {"form": "G", "atoms_between_sites": ["Si", "Si", "Si", "Si", "Si"], "Si_atom_farthest_off_a_site": {"height_A": -1.88, "neighbours_A": {"Si": [2.27, 2.34, 2.38, 2.41, 2.69], "W": [2.45, 2.53, 2.72, 2.8]}, "next_atom_beyond_those_A": 3.47, "Voronoi_volume_A3": 13.0, "from_the_nearest_Si_site_A": 1.43, "Bader_charge_e": -0.1}, "host_atoms_well_off_their_sites": 5, "over_the_lowest_form_eV": {"r²SCAN": 0.68}}, {"form": "H", "atoms_between_sites": ["Si", "Si", "Si", "Si", "Si", "W"], "Si_atom_farthest_off_a_site": {"height_A": -0.68, "neighbours_A": {"Si": [2.39, 2.42, 2.52], "W": [2.45, 2.46], "Ta": [2.56, 2.62, 2.67]}, "next_atom_beyond_those_A": 3.03, "Voronoi_volume_A3": 13.4, "from_the_nearest_Si_site_A": 1.34, "Bader_charge_e": -0.44}, "host_atoms_well_off_their_sites": 6, "over_the_lowest_form_eV": {"r²SCAN": 0.77}}, {"form": "I", "atoms_between_sites": ["Si", "Si", "Si"], "Si_atom_farthest_off_a_site": {"height_A": -1.13, "neighbours_A": {"Si": [2.2, 2.23], "W": [2.32, 2.51, 2.59]}, "next_atom_beyond_those_A": 2.81, "Voronoi_volume_A3": 14.2, "from_the_nearest_Si_site_A": 1.22}, "host_atoms_well_off_their_sites": 3, "over_the_lowest_form_eV": {"r²SCAN": 0.8}}, {"form": "J", "atoms_between_sites": ["Si", "Si", "Si", "Si", "Si"], "Si_atom_farthest_off_a_site": {"height_A": -0.94, "neighbours_A": {"Si": [2.21, 2.22], "W": [2.39, 2.42, 2.64], "Ta": [2.61, 2.68]}, "next_atom_beyond_those_A": 3.1, "Voronoi_volume_A3": 13.4, "from_the_nearest_Si_site_A": 1.35}, "host_atoms_well_off_their_sites": 5, "over_the_lowest_form_eV": {"r²SCAN": 0.91}}, {"form": "K", "atoms_between_sites": ["Si", "Si"], "Si_atom_farthest_off_a_site": {"height_A": -0.17, "neighbours_A": {"Si": [2.17, 2.18], "Ta": [2.34, 2.36, 2.47], "W": [2.46, 2.6]}, "next_atom_beyond_those_A": 2.96, "Voronoi_volume_A3": 12.1, "from_the_nearest_Si_site_A": 1.48}, "host_atoms_well_off_their_sites": 1, "over_the_lowest_form_eV": {"r²SCAN": 1.05}}], "main_hops": [{"hop": 1, "between_forms": ["A", "C"], "atoms_that_move_A": [["Si", 1.69], ["Si", 1.62]], "Si_at_the_top": {"height_A": -0.7, "neighbours_A": {"Si": [2.2, 2.21], "W": [2.38, 2.45], "Ta": [2.43]}, "next_atom_beyond_those_A": 2.72, "Voronoi_volume_A3": 13.3}, "top_over_its_two_ends_eV": {"r²SCAN": [1.01, 0.88]}, "top_over_the_lowest_form_eV": {"r²SCAN": 1.01}}, {"hop": 2, "between_forms": ["K", "A"], "atoms_that_move_A": [["Si", 1.88], ["Si", 1.49], ["Si", 1.38]], "Si_at_the_top": {"height_A": -1.67, "neighbours_A": {"Si": [2.17, 2.3, 2.44, 2.61], "W": [2.43, 2.52, 2.63]}, "next_atom_beyond_those_A": 2.88, "Voronoi_volume_A3": 12.8}, "top": "Its higher end, as no barrier was found between the two.", "top_over_its_two_ends_eV": {"r²SCAN": [0.0, 1.05]}, "top_over_the_lowest_form_eV": {"r²SCAN": 1.05}}, {"hop": 3, "between_forms": ["K", "C"], "atoms_that_move_A": [["Si", 2.39], ["Si", 1.73], ["Si", 1.36]], "Si_at_the_top": {"height_A": -1.74, "neighbours_A": {"Si": [2.19, 2.26, 2.36, 2.68, 2.82], "W": [2.42, 2.54, 2.57]}, "next_atom_beyond_those_A": 3.17, "Voronoi_volume_A3": 12.9}, "top_over_its_two_ends_eV": {"r²SCAN": [0.09, 1.01]}, "top_over_the_lowest_form_eV": {"r²SCAN": 1.15}}], "lowest_route_along_[-111]": {"highest_hop": 3, "migration_barrier_eV": {"r²SCAN": 1.15, "PBEsol": 1.03, "RPBE": 0.99}}, "lowest_route_along_the_normal_to_[-111]": {"highest_hop": 3, "migration_barrier_eV": {"r²SCAN": 1.15, "PBEsol": 1.03, "RPBE": 1.0}}}], "result": {"in the perfect crystal": {"migration_barrier_eV": {"r²SCAN": 0.44, "PBEsol": 0.43, "RPBE": 0.4}}, "along [-111]": {"migration_barrier_eV": {"r²SCAN": 1.15, "PBEsol": 1.03, "RPBE": 0.99}}, "along the normal to [-111]": {"migration_barrier_eV": {"r²SCAN": 1.15, "PBEsol": 1.03, "RPBE": 1.0}}, "segregation_energy_eV_negative_if_bound": {"r²SCAN": -2.77, "PBEsol": -2.81, "RPBE": -2.71}, "easiest_top_over_the_lowest_state_in_the_perfect_crystal_eV": {"r²SCAN": -1.62, "PBEsol": -1.78, "RPBE": -1.72}, "easiest_direction_less_the_perfect_crystal_eV": {"r²SCAN": 0.7, "PBEsol": 0.6, "RPBE": 0.58}, "agreement": "The methods agree on the sign. In r²SCAN, PBEsol and RPBE the migration barrier is higher along the interface. They span 0.12 eV, or 17% of the largest.", "with_the_segregation_energy_counted": {"about": "That difference plus the segregation energy is the change in the activation energy of the flux that this defect carries, while it's dilute and in equilibrium with the perfect crystal. A strongly bound one soon fills its sites, and then gains less. Another defect may carry more.", "easiest_direction_less_the_perfect_crystal_eV": {"r²SCAN": -2.06, "PBEsol": -2.21, "RPBE": -2.13}, "agreement": "The methods agree on the sign. In r²SCAN, PBEsol and RPBE that flux has a lower activation energy along the interface. They span 0.15 eV, or 7% of the largest."}, "log10_rates": {"about": "The common logarithm of (kT/h) exp(−E/kT), per second, with that migration barrier as E. The prefactor is assumed, and entropies and correlation are left out, so it may be off by a few powers of ten. It's for a defect that is already there.", "at_100_C": {"easiest direction": {"r²SCAN": -2.6, "PBEsol": -1.0, "RPBE": -0.5, "spread": 2.1}, "perfect crystal": {"r²SCAN": 6.9, "PBEsol": 7.1, "RPBE": 7.5, "spread": 0.6}}, "at_400_C": {"easiest direction": {"r²SCAN": 4.5, "PBEsol": 5.4, "RPBE": 5.7, "spread": 1.2}, "perfect crystal": {"r²SCAN": 9.9, "PBEsol": 9.9, "RPBE": 10.2, "spread": 0.3}}}}, "structures": {"of": "the Si interstitial, at the interface, relaxed in r²SCAN", "cell_A": [[9.0291, 0.0, 0.0], [4.4596, 7.8509, 0.0], [-0.1231, 0.2119, 24.719]], "interface_at_z_A": 12.36, "symbols": "W W W W N N N N N N N N N Ta Ta Ta Ta Ta Ta Ta Ta Ta Si Si Si Si Si Si Si Si W W W W W W W W W W W W W W W W W W W W Ta Ta Ta Ta Ta Ta Ta Ta Ta N N N N N N N N N Ta Ta Ta Ta Ta Ta Ta Ta Ta N N N N N N N N N Ta Ta Ta Ta Ta Ta Ta Ta Ta Si Si Si Si Si Si Si Si Si Si Si Si Si Si Si Si Si Si Si Si Si Si Si Si Si Si Si Si Si Si Si Si Si Si Si Si Si Si Si Si Si", "lowest_form_A": [[1.06, 0.37, 24.56], [5.57, 0.4, 24.54], [3.32, 4.34, 24.53], [7.97, 4.25, 24.55], [7.55, 7.92, 20.69], [5.98, 5.33, 20.61], [4.56, 2.67, 20.68], [4.52, 7.92, 20.72], [3.02, 5.29, 20.72], [1.55, 2.69, 20.7], [10.52, 7.92, 20.73], [9.03, 5.28, 20.68], [7.56, 2.7, 20.68], [9.04, 6.99, 22.15], [7.42, 4.5, 22.04], [6.11, 1.78, 22.13], [6.05, 7.07, 22.1], [4.52, 4.4, 22.07], [3.1, 1.82, 22.22], [12.05, 7.01, 22.23], [10.51, 4.35, 22.18], [9.1, 1.89, 22.15], [3.44, 1.45, 0.03], [10.17, 2.92, 24.44], [7.84, 1.64, 24.46], [5.56, 3.06, 24.4], [5.63, 5.58, 24.29], [12.51, 6.7, 0.02], [10.13, 5.7, 24.45], [7.74, 6.95, 24.43], [6.86, 6.05, 2.05], [11.36, 6.05, 2.08], [4.63, 2.14, 2.06], [9.14, 2.12, 2.07], [8.02, 4.09, 4.31], [3.5, 4.09, 4.31], [5.78, 0.17, 4.32], [1.27, 0.16, 4.33], [9.18, 2.13, 6.57], [4.66, 2.13, 6.57], [11.42, 6.04, 6.58], [6.9, 6.05, 6.55], [1.32, 0.16, 8.84], [5.83, 0.16, 8.79], [3.54, 4.08, 8.84], [8.07, 4.09, 8.78], [6.92, 6.04, 11.02], [11.37, 6.07, 11.11], [4.74, 2.06, 11.09], [9.36, 2.2, 11.07], [9.04, 7.11, 13.45], [7.81, 4.36, 13.54], [5.92, 1.89, 13.67], [6.04, 6.9, 13.6], [3.95, 4.31, 13.51], [2.83, 1.75, 13.51], [11.96, 7.04, 13.66], [10.38, 4.39, 13.52], [8.95, 1.64, 13.62], [7.46, 7.92, 14.99], [6.03, 5.35, 15.07], [4.43, 2.67, 15.02], [4.45, 7.86, 15.08], [2.93, 5.34, 15.09], [1.43, 2.64, 15.02], [10.47, 7.94, 15.05], [9.03, 5.33, 15.05], [7.52, 2.68, 15.04], [8.99, 7.05, 16.42], [7.5, 4.44, 16.41], [6.01, 1.82, 16.45], [5.99, 7.04, 16.44], [4.49, 4.44, 16.4], [2.99, 1.8, 16.42], [11.99, 7.04, 16.47], [10.5, 4.42, 16.43], [9.02, 1.8, 16.45], [7.5, 7.92, 17.86], [6.0, 5.3, 17.84], [4.51, 2.68, 17.85], [4.47, 7.92, 17.88], [2.99, 5.3, 17.87], [1.51, 2.68, 17.87], [10.5, 7.92, 17.87], [9.02, 5.31, 17.85], [7.52, 2.68, 17.86], [9.02, 7.04, 19.28], [7.52, 4.43, 19.25], [6.05, 1.81, 19.29], [6.0, 7.05, 19.27], [4.51, 4.43, 19.25], [3.04, 1.81, 19.3], [12.02, 7.05, 19.32], [10.54, 4.43, 19.3], [9.05, 1.81, 19.3], [9.09, 7.36, 2.05], [2.35, 0.8, 2.11], [4.61, 7.37, 2.11], [6.88, 0.83, 2.04], [6.88, 3.44, 2.01], [4.62, 4.75, 2.03], [2.36, 3.44, 2.05], [9.13, 4.74, 2.03], [10.27, 5.4, 4.33], [7.99, 6.7, 4.3], [5.76, 5.4, 4.3], [12.5, 6.7, 4.33], [8.04, 1.48, 4.31], [5.77, 2.78, 4.32], [3.53, 1.48, 4.32], [10.27, 2.78, 4.31], [2.41, 3.44, 6.56], [9.16, 4.74, 6.55], [6.93, 3.43, 6.57], [4.63, 4.74, 6.56], [4.64, 7.36, 6.59], [6.93, 0.81, 6.56], [9.16, 7.37, 6.58], [2.4, 0.81, 6.6], [3.56, 1.46, 8.86], [10.34, 2.78, 8.84], [8.12, 1.44, 8.86], [5.77, 2.75, 8.79], [5.82, 5.4, 8.78], [12.53, 6.74, 8.87], [10.3, 5.4, 8.85], [8.02, 6.69, 8.78], [9.14, 7.35, 10.88], [2.49, 0.68, 11.18], [4.62, 7.5, 11.44], [6.96, 0.74, 11.52], [7.15, 3.05, 10.79], [4.51, 5.09, 10.87], [2.54, 3.45, 11.24], [9.13, 4.82, 11.2], [5.87, 4.07, 12.25]], "top_of_the_easiest_route_A": [[1.06, 0.37, 24.56], [5.57, 0.4, 24.54], [3.32, 4.34, 24.53], [7.97, 4.25, 24.55], [7.55, 7.92, 20.69], [5.98, 5.33, 20.61], [4.56, 2.67, 20.68], [4.52, 7.92, 20.72], [3.02, 5.29, 20.72], [1.55, 2.69, 20.7], [10.52, 7.92, 20.73], [9.03, 5.28, 20.68], [7.56, 2.7, 20.68], [9.04, 6.99, 22.15], [7.42, 4.5, 22.04], [6.11, 1.78, 22.13], [6.05, 7.07, 22.1], [4.52, 4.4, 22.07], [3.1, 1.82, 22.22], [12.05, 7.01, 22.23], [10.51, 4.35, 22.18], [9.1, 1.89, 22.15], [3.44, 1.45, 0.03], [10.17, 2.92, 24.44], [7.84, 1.64, 24.46], [5.56, 3.06, 24.4], [5.63, 5.58, 24.29], [12.51, 6.7, 0.02], [10.13, 5.7, 24.45], [7.74, 6.95, 24.43], [6.84, 6.07, 2.04], [11.33, 6.07, 2.07], [4.62, 2.16, 2.05], [9.12, 2.14, 2.05], [7.98, 4.13, 4.29], [3.47, 4.13, 4.29], [5.74, 0.2, 4.29], [1.24, 0.2, 4.31], [9.14, 2.19, 6.52], [4.61, 2.18, 6.55], [11.36, 6.1, 6.56], [6.84, 6.1, 6.53], [1.25, 0.24, 8.78], [5.76, 0.22, 8.77], [3.47, 4.15, 8.79], [8.0, 4.17, 8.81], [6.78, 6.08, 11.06], [11.4, 6.11, 11.07], [4.61, 2.17, 11.02], [9.2, 2.33, 11.07], [8.91, 6.9, 13.59], [7.59, 4.36, 13.54], [6.01, 1.98, 13.7], [6.07, 7.02, 13.64], [4.45, 4.44, 13.45], [3.0, 1.83, 13.54], [11.96, 7.02, 13.72], [10.45, 4.37, 13.51], [9.06, 1.66, 13.64], [7.52, 7.89, 15.05], [6.0, 5.28, 15.0], [4.5, 2.66, 15.02], [4.49, 7.85, 15.09], [2.99, 5.27, 15.01], [1.5, 2.65, 15.02], [10.52, 7.9, 15.13], [9.04, 5.26, 15.03], [7.56, 2.65, 15.07], [9.02, 7.03, 16.45], [7.53, 4.4, 16.42], [6.04, 1.78, 16.47], [6.01, 7.02, 16.45], [4.51, 4.41, 16.4], [3.03, 1.79, 16.43], [12.02, 7.02, 16.49], [10.54, 4.39, 16.42], [9.06, 1.78, 16.46], [7.52, 7.91, 17.87], [6.02, 5.28, 17.84], [4.53, 2.67, 17.86], [4.49, 7.9, 17.89], [3.01, 5.28, 17.87], [1.53, 2.67, 17.87], [10.52, 7.9, 17.9], [9.04, 5.28, 17.85], [7.55, 2.67, 17.87], [9.03, 7.03, 19.3], [7.53, 4.42, 19.26], [6.06, 1.8, 19.3], [6.01, 7.04, 19.28], [4.52, 4.42, 19.26], [3.05, 1.8, 19.3], [12.03, 7.04, 19.33], [10.54, 4.42, 19.3], [9.06, 1.8, 19.31], [9.07, 7.38, 2.04], [2.33, 0.83, 2.1], [4.58, 7.39, 2.1], [6.86, 0.85, 2.03], [6.86, 3.46, 2.0], [4.6, 4.77, 2.02], [2.34, 3.46, 2.03], [9.1, 4.76, 2.02], [10.23, 5.44, 4.31], [7.95, 6.73, 4.28], [5.72, 5.43, 4.28], [12.46, 6.74, 4.31], [8.01, 1.52, 4.28], [5.73, 2.82, 4.3], [3.5, 1.52, 4.31], [10.24, 2.82, 4.27], [2.36, 3.49, 6.54], [9.1, 4.78, 6.56], [6.87, 3.5, 6.56], [4.58, 4.78, 6.55], [4.59, 7.42, 6.55], [6.87, 0.86, 6.52], [9.1, 7.42, 6.53], [2.35, 0.87, 6.57], [3.48, 1.54, 8.82], [10.28, 2.86, 8.85], [8.07, 1.64, 8.65], [5.74, 2.84, 8.84], [5.73, 5.47, 8.8], [12.5, 6.74, 8.79], [10.24, 5.46, 8.84], [7.91, 6.73, 8.69], [8.8, 7.41, 10.76], [2.28, 0.8, 11.24], [4.59, 7.34, 11.59], [7.41, 0.75, 10.62], [6.81, 3.44, 11.2], [4.6, 4.82, 10.9], [2.48, 3.47, 11.21], [9.04, 4.88, 11.25], [5.88, 0.27, 12.12]]}, "run_times": ["search for forms and paths on the learned potential PET-MAD (136 atoms): 4,333 s on 16 vCPUs (AMD EPYC).", "r²SCAN relaxations of forms, paths and saddles in the DFT code, 46 runs (82 to 136 atoms): 39 to 11,066 s each on 8 vCPUs (AMD EPYC, AMD EPYC 9755, Intel Xeon).", "search for forms and paths on the learned potential PET-MAD, 13 runs (82 to 136 atoms): 3 to 2,348 s each on 8 vCPUs (AMD EPYC, Intel Xeon).", "r²SCAN single point, with a search for lower electronic states, in the DFT code, 17 runs (136 atoms): 507 to 2,527 s each on 16 vCPUs (AMD EPYC, AMD EPYC 9R45, Intel Xeon).", "PBEsol stresses of the perfect crystal, for its lattice, in the DFT code (3 atoms): 22 s on 16 vCPUs (AMD EPYC).", "PBEsol single point, with a search for lower electronic states, in the DFT code, 5 runs (136 to 433 atoms): 26 to 33 s each on one H100.", "RPBE stresses of the perfect crystal, for its lattice, in the DFT code (3 atoms): 25 s on 16 vCPUs (AMD EPYC).", "RPBE single point, with a search for lower electronic states, in the DFT code, 5 runs (136 to 433 atoms): 20 to 35 s each on one H100.", "r²SCAN single point, with a search for lower electronic states, in the DFT code (135 atoms): 44 s on one H200.", "PBEsol single point, with a search for lower electronic states, in the DFT code (135 atoms): 30 s on one H200.", "RPBE single point, with a search for lower electronic states, in the DFT code (135 atoms): 28 s on one H200.", "r²SCAN single point, with a search for lower electronic states, in the DFT code, 5 runs (81 to 82 atoms): 164 to 473 s each on 8 vCPUs (AMD EPYC, Intel Xeon).", "PBEsol single point, with a search for lower electronic states, in the DFT code, 5 runs (81 to 82 atoms): 87 to 266 s each on 8 vCPUs (AMD EPYC, Intel Xeon).", "RPBE single point, with a search for lower electronic states, in the DFT code, 5 runs (81 to 82 atoms): 87 to 230 s each on 8 vCPUs (AMD EPYC, Intel Xeon).", "r²SCAN relaxation (82 atoms): 42 s on 8 vCPUs (AMD EPYC).", "r²SCAN relaxation (433 atoms): 20 s on one H100.", "r²SCAN single point, with a search for lower electronic states, in the DFT code, 2 runs (432 to 433 atoms): 40 to 51 s each on one H100."]}